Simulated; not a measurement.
{"formula": "V9S8", "space_group": "P1", "property": "phonon spectrum", "method": {"name": "harmonic phonons by finite displacements in r²SCAN", "program": "The DFT code for the forces and phonopy 4.13 for the interpolation, with our own scripts for the force constants and sums", "known_error": "In our tests of r²SCAN on magnetic insulators, mostly with a U, the highest optical frequency at Γ, without any longitudinal shift, was typically 1% from the measured one and at worst 35% (17 crystals), and the entropy, which lacks the spins' part, up to 22% too low (4)."}, "notes": ["The force constants are from frozen waves at 8 distinct wavevectors, on a superlattice that is at least 12 Å across.", "The sums over the modes are given whether or not the crystal survives to each temperature, and leave out anharmonicity, thermal expansion and the spins' part.", "An instability between the calculated wavevectors could be missed, as could a weak one to a uniform strain.", "The Debye temperature is that of a Debye spectrum with the same mean frequency, and can lie far from the usual one, which rests on the sound waves.", "The dispersion's lines are in the reciprocal axes of the conventional cell, and run from Γ up to the wave that doubles the primitive cell. A point with * is interpolated, which is least sure for the lowest branches, and can make a real mode imaginary. Without the LO–TO splitting, its longitudinal modes may be too low at ζ = 0, and any interpolated point is less sure.", "Wavevectors q are in the reciprocal axes of the conventional cell.", "The remaining notes are on the crystal's structure and ground state.", "r²SCAN can choose the wrong magnetic order, or give one to a crystal that really has none."], "caution": "Some of these results are doubtful; see the notes after them.", "structure": {"cell": {"a": 6.93, "b": 6.479, "c": 6.722, "alpha": 87.77, "beta": 75.42, "gamma": 73.97}, "sites": [["V", "1a", 0, 0, 0], ["V", "1a", 0.0323, 0.6401, 0.2368], ["V", "1a", 0.1411, 0.8185, 0.6022], ["V", "1a", 0.1812, 0.4468, 0.8467], ["V", "1a", 0.368, 0.7227, 0.9215], ["V", "1a", 0.4922, 1.0349, 0.006], ["V", "1a", 0.5357, 0.6429, 0.2444], ["V", "1a", 0.6436, 0.8129, 0.6068], ["V", "1a", 0.8158, 0.7219, 0.9168], ["S", "1a", 0.2119, 0.9256, 0.2532], ["S", "1a", 0.3024, 0.0659, 0.7354], ["S", "1a", 0.3701, 0.4041, 0.1237], ["S", "1a", 0.4626, 0.537, 0.59], ["S", "1a", 0.7017, 0.931, 0.2573], ["S", "1a", 0.7951, 0.0646, 0.7405], ["S", "1a", 0.8755, 0.3964, 0.1113], ["S", "1a", 0.9711, 0.5392, 0.5873]], "relaxed_in": "r²SCAN", "starting_structure": "a guess, made by putting other elements into another crystal's structure, and relaxing or resizing it with learned potentials"}, "values": {"has_imaginary_modes": false, "highest_frequency_cm-1": 401, "optical_frequencies_at_gamma_cm-1": [123, 144, 152, 155, 163, 171, 177, 180, 182, 187, 190, 196, 199, 204, 210, 216, 219, 224, 228, 241, 246, 249, 254, 255, 263, 268, 270, 277, 284, 293, 294, 301, 309, 312, 316, 319, 323, 326, 335, 338, 339, 349, 358, 362, 377, 381, 382, 398], "frequencies_at_zone_boundary_cm-1": {"q = (0, 1/2, 0)": [53, 61, 109, 120, 136, 142, 152, 161, 166, 172, 178, 181, 183, 191, 197, 200, 205, 207, 210, 217, 221, 225, 237, 244, 246, 254, 259, 263, 267, 273, 282, 287, 290, 295, 300, 308, 312, 314, 318, 320, 325, 334, 336, 339, 346, 361, 362, 378, 381, 382, 401], "q = (0, 0, 1/2)": [60, 74, 98, 123, 134, 140, 148, 152, 168, 179, 181, 185, 188, 195, 198, 200, 205, 206, 208, 218, 222, 228, 229, 239, 246, 251, 256, 262, 270, 273, 275, 284, 291, 300, 303, 311, 312, 316, 319, 322, 326, 328, 335, 341, 345, 359, 363, 376, 381, 386, 400], "q = (1/2, 0, 0)": [81, 88, 92, 102, 126, 132, 152, 162, 168, 169, 172, 179, 182, 194, 197, 204, 205, 211, 221, 223, 225, 232, 241, 244, 250, 253, 257, 260, 267, 270, 277, 283, 292, 297, 302, 307, 309, 312, 316, 321, 328, 333, 337, 341, 349, 360, 360, 376, 380, 382, 397], "q = (1/2, 1/2, 0)": [88, 98, 103, 120, 125, 134, 149, 158, 167, 170, 173, 179, 184, 190, 198, 202, 203, 212, 215, 222, 225, 227, 233, 237, 249, 253, 259, 262, 270, 277, 278, 285, 289, 295, 301, 307, 312, 316, 317, 322, 330, 333, 337, 341, 342, 355, 360, 377, 380, 382, 397], "q = (0, 1/2, 1/2)": [88, 97, 122, 133, 139, 147, 155, 158, 161, 171, 176, 179, 184, 186, 189, 198, 203, 204, 206, 214, 219, 228, 232, 237, 247, 249, 256, 264, 269, 272, 279, 288, 288, 299, 304, 310, 310, 313, 317, 320, 326, 328, 334, 342, 347, 361, 362, 378, 382, 386, 401], "q = (1/2, 0, 1/2)": [98, 102, 107, 112, 126, 136, 138, 151, 164, 170, 173, 175, 187, 191, 197, 202, 207, 214, 222, 224, 227, 233, 235, 243, 250, 253, 257, 261, 267, 274, 277, 284, 291, 292, 300, 302, 310, 311, 315, 321, 324, 331, 337, 342, 346, 358, 364, 376, 382, 384, 398], "q = (1/2, 1/2, 1/2)": [102, 108, 125, 130, 133, 143, 150, 151, 157, 161, 166, 176, 180, 186, 192, 198, 201, 208, 219, 227, 229, 232, 236, 241, 246, 250, 258, 265, 274, 277, 280, 284, 291, 292, 302, 305, 308, 312, 315, 321, 326, 332, 333, 340, 345, 356, 364, 376, 382, 384, 398]}, "dispersion_cm-1": {"(ζ, 0, 0)": {"ζ = 0": [0, 0, 0, 123, 144, 152, 155, 163, 171, 177, 180, 182, 187, 190, 196, 199, 204, 209, 216, 219, 224, 228, 241, 246, 249, 254, 255, 263, 268, 270, 277, 284, 293, 294, 301, 309, 311, 316, 319, 323, 326, 335, 338, 339, 349, 358, 362, 377, 381, 382, 398], "ζ = 1/4*": [42, 49, 71, 120, 131, 146, 158, 162, 169, 171, 175, 181, 186, 191, 197, 201, 208, 211, 218, 220, 225, 233, 238, 245, 249, 254, 256, 264, 267, 270, 276, 284, 290, 297, 302, 309, 310, 313, 318, 322, 326, 333, 338, 342, 348, 359, 361, 377, 380, 382, 397], "ζ = 1/2": [81, 88, 92, 102, 126, 132, 152, 162, 168, 169, 172, 179, 182, 194, 197, 204, 205, 211, 221, 223, 225, 232, 241, 244, 250, 253, 257, 260, 267, 270, 277, 283, 292, 297, 302, 307, 309, 312, 316, 321, 328, 333, 337, 341, 349, 360, 360, 376, 380, 382, 397]}, "(0, ζ, 0)": {"ζ = 0": [0, 0, 0, 123, 144, 152, 155, 163, 171, 177, 180, 182, 187, 190, 196, 199, 204, 209, 216, 219, 224, 228, 241, 246, 249, 254, 255, 263, 268, 270, 277, 284, 293, 294, 301, 309, 311, 316, 319, 323, 326, 335, 338, 339, 349, 358, 362, 377, 381, 382, 398], "ζ = 1/4*": [33, 41, 71, 125, 139, 146, 158, 166, 169, 173, 178, 180, 184, 186, 194, 200, 205, 210, 214, 218, 224, 226, 241, 243, 249, 254, 258, 262, 268, 273, 278, 286, 292, 294, 301, 310, 312, 313, 318, 321, 326, 335, 336, 338, 347, 359, 362, 378, 381, 382, 399], "ζ = 1/2": [53, 61, 109, 120, 136, 142, 152, 161, 166, 172, 178, 181, 183, 191, 197, 200, 205, 207, 210, 217, 221, 225, 237, 244, 246, 254, 259, 263, 267, 273, 282, 287, 290, 295, 300, 308, 312, 314, 318, 320, 325, 334, 336, 339, 346, 361, 362, 378, 381, 382, 401]}, "(0, 0, ζ)": {"ζ = 0": [0, 0, 0, 123, 144, 152, 155, 163, 171, 177, 180, 182, 187, 190, 196, 199, 204, 209, 216, 219, 224, 228, 241, 246, 249, 254, 255, 263, 268, 270, 277, 284, 293, 294, 301, 309, 311, 316, 319, 323, 326, 335, 338, 339, 349, 358, 362, 377, 381, 382, 398], "ζ = 1/4*": [34, 47, 79, 122, 136, 140, 154, 159, 172, 176, 180, 186, 188, 193, 197, 198, 203, 206, 213, 222, 225, 227, 234, 245, 248, 251, 258, 261, 269, 272, 276, 285, 292, 298, 302, 309, 313, 316, 319, 321, 327, 330, 336, 341, 347, 359, 363, 377, 381, 384, 399], "ζ = 1/2": [60, 74, 98, 123, 134, 140, 148, 152, 168, 179, 181, 185, 188, 195, 198, 200, 205, 206, 208, 218, 222, 228, 229, 239, 246, 251, 256, 262, 270, 273, 275, 284, 291, 300, 303, 311, 312, 316, 319, 322, 326, 328, 335, 341, 345, 359, 363, 376, 381, 386, 400]}}, "density_of_states": {"bin_width_cm-1": 25, "percent_of_modes": [0, 0, 1, 2, 3, 5, 8, 10, 10, 9, 10, 8, 12, 9, 4, 8, 0]}, "mean_frequency_cm-1": 249, "mean_frequency_by_element_cm-1": {"V": 227, "S": 274}, "debye_temperature_of_the_mean_frequency_K": 479, "widest_gap_cm-1": 12, "branch_groups": [{"branches": 45, "range_cm-1": [0, 349], "kinetic_energy_percent": {"V": 56, "S": 44}}, {"branches": 2, "range_cm-1": [355, 364], "kinetic_energy_percent": {"S": 71, "V": 29}}, {"branches": 3, "range_cm-1": [376, 386], "kinetic_energy_percent": {"S": 61, "V": 39}}, {"branches": 1, "range_cm-1": [397, 401], "kinetic_energy_percent": {"S": 74, "V": 26}}], "zero_point_energy_meV_per_atom": 46.4, "vibrational_free_energy_meV_per_atom": {"50 K": 46, "100 K": 45, "200 K": 34, "298 K": 14, "600 K": -88, "1000 K": -282}, "vibrational_entropy_J_per_K_mol_atoms": {"50 K": 1.0, "100 K": 5.1, "200 K": 15.4, "298 K": 23.7, "600 K": 39.9, "1000 K": 52.4}, "isochoric_heat_capacity_J_per_K_mol_atoms": {"50 K": 2.7, "100 K": 10.2, "200 K": 19.0, "298 K": 21.9, "600 K": 24.1, "1000 K": 24.6}, "isochoric_specific_heat_at_298_K_J_per_g_K": 0.521, "mean_on_site_force_constant_N_per_m": {"V": 174, "S": 154}, "rms_displacement_along_one_axis_at_298_K_Å": {"V": 0.073, "S": 0.077}, "rms_displacement_along_one_axis_at_0_K_Å": {"V": 0.042, "S": 0.047}, "rms_displacement_by_axis_at_298_K_Å": {"V": {"a": 0.074, "b": 0.076, "c": 0.07}, "S": {"a": 0.077, "b": 0.077, "c": 0.077}}}, "ground_state": {"method": "r²SCAN", "program": "dft", "energy_above_hull_meV_per_atom": 137, "magnetic_order": "antiferromagnetic"}, "notes_on_the_results": {"notes": ["With so small a gap the electrons are smeared by 0.15 eV, as a metal's are, which can put some of them across it.", "The band gap in r²SCAN is too small for Born charges, so the LO–TO splitting is left out near Γ, and the top of each band of modes may be too low. So may the highest frequency, and any gap between the bands may be too wide or not be real.", "The zone's boundary is listed only where a wave doubles the cell. The softest mode there has 66% of its kinetic energy on V and 34% on S.", "The forces are those of its calculated antiferromagnetic order at 0 K.", "The remaining notes are on the crystal's structure and ground state.", "The crystal's relaxation moved far from the starting structure.", "Calculated moments can open a gap as narrow as this crystal's in one that is really a metal, as r²SCAN's do in TaSe₂, though a real gap may also be wider."]}, "run_times": {"this_property": ["r²SCAN single point, 460 runs (spin-polarised): from 38 s (34 atoms, 72 k-points) to 3.2 min (68 atoms, 36 k-points) on 16 vCPUs (AMD EPYC), summing to 14 h.", "phonopy, phonon spectrum and thermal properties from given force constants (17 atoms): 3 s on 4 vCPUs (AMD EPYC).", "phonopy, phonon density of states from given force constants (17 atoms): 2 s on 4 vCPUs (AMD EPYC).", "phonopy, phonon dispersion from given force constants (17 atoms): 2 s on 4 vCPUs (AMD EPYC).", "Together these used 218 vCPU-hours."]}}